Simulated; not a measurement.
{"material": "amorphous Si₉₅Ti₅ oxynitride with 16% N", "family": "silicate, aluminate and oxynitride glasses", "design": {"Al": 0, "Mg": 0, "Sr": 0, "La": 0, "Y": 0, "Sc": 0, "Ta": 0, "Ti": 5, "nitrogen": 16}, "nominal_atomic_percent": {"Si": 33.31, "Ti": 1.75, "O": 54.55, "N": 10.39}, "method": "One small cell of this glass, which a learned potential quenched from the melt. r²SCAN in the DFT code relaxed the atoms without spin, in a cell whose volume the potential had set, and HSE06 was run on the result. A gap lies between a cell's highest filled and lowest empty levels at Γ, so tail and defect states count. The formation energy is from the elements' crystals and O₂ and N₂ molecules, with no correction. The quench is many orders of magnitude faster than any real melt's, and the glass has no hydrogen or pores, so a deposited film may be denser or lighter. This composition may crystallise, unmix or lose nitrogen when it is really melted.", "check_against_measurements": "None of these values has been checked against measurements.", "atoms_in_the_cell": {"N": 8, "O": 42, "Si": 26, "Ti": 1}, "shows_crystalline_order": false, "formation_energy_ev_per_atom": -2.523, "r2scan_gap_ev": 2.754, "hse06_gap_ev": 3.999, "relaxation": {"converged": true, "steps": 5, "energy_change_ev": -0.081, "largest_force_left_ev_per_angstrom": 0.042}, "structure_from_the_learned_potential": {"cubic_cell_side_angstrom": 10.242, "positions_angstrom": {"N": [[3.064, 2.84, 6.67], [8.09, 3.724, 4.014], [2.149, 5.674, 6.948], [4.924, 7.323, 9.302], [8.899, 4.716, 9.461], [9.62, 6.891, 7.918], [1.252, 6.358, 9.769], [10.148, 2.08, 3.037]], "O": [[1.836, 8.061, 7.515], [4.119, 1.812, 3.95], [7.528, 6.13, 2.674], [4.127, 5.225, 0.876], [9.786, 6.294, 1.501], [6.947, 5.858, 7.631], [7.31, 0.955, 7.053], [3.82, 9.302, 3.019], [1.026, 1.357, 0.628], [5.891, 8.782, 1.099], [7.853, 0.83, 3.208], [4.837, 7.295, 6.417], [2.18, 9.177, 10.161], [3.808, 0.543, 6.412], [7.481, 2.232, 9.286], [3.842, 4.703, 8.693], [0.452, 3.612, 5.049], [9.233, 9.619, 7.771], [8.198, 2.883, 1.404], [8.966, 4.692, 6.553], [5.608, 4.52, 2.984], [1.781, 1.247, 4.811], [4.419, 7.087, 2.681], [4.755, 4.789, 6.325], [0.537, 3.937, 0.956], [1.762, 7.713, 1.948], [2.39, 2.885, 2.372], [6.028, 10.03, 9.098], [9.625, 1.31, 5.785], [6.694, 5.835, 5.058], [8.258, 9.446, 5.294], [2.808, 1.146, 8.944], [3.415, 0.743, 1.322], [2.452, 7.526, 4.525], [5.166, 2.033, 8.213], [6.384, 8.915, 3.59], [8.899, 8.382, 3.013], [9.628, 5.971, 4.193], [6.447, 4.397, 0.316], [10.016, 8.53, 10.126], [4.898, 2.679, 1.52], [7.59, 8.074, 9.33]], "Si": [[9.094, 8.328, 8.782], [6.525, 1.197, 8.457], [9.354, 4.532, 4.982], [7.798, 3.54, 10.198], [5.842, 5.997, 6.42], [0.928, 2.564, 1.736], [3.723, 1.958, 2.356], [0.384, 2.018, 4.7], [5.231, 8.539, 2.541], [7.883, 9.49, 3.722], [8.55, 5.529, 7.894], [3.247, 1.67, 5.333], [5.28, 4.228, 1.438], [2.983, 7.873, 3.031], [3.365, 4.464, 7.121], [6.047, 8.494, 9.731], [6.942, 5.011, 3.706], [9.015, 6.749, 2.859], [3.711, 1.592, 7.703], [4.311, 5.899, 9.663], [2.347, 0.524, 0.125], [8.463, 2.354, 2.921], [1.125, 6.643, 8.027], [1.235, 7.932, 0.383], [10.236, 5.299, 0.268], [8.639, 0.215, 6.495]], "Ti": [[2.979, 7.326, 6.266]]}}, "structure_relaxed_by_dft": {"cubic_cell_side_angstrom": 10.242, "positions_angstrom": {"N": [[3.096, 2.847, 6.666], [8.098, 3.73, 4.014], [2.167, 5.714, 6.939], [4.945, 7.3, 9.373], [8.887, 4.721, 9.468], [9.617, 6.898, 7.921], [1.272, 6.37, 9.757], [10.133, 2.076, 3.036]], "O": [[1.834, 8.084, 7.497], [4.123, 1.8, 3.948], [7.534, 6.117, 2.654], [4.111, 5.17, 0.885], [9.793, 6.303, 1.506], [6.942, 5.869, 7.619], [7.318, 0.943, 7.059], [3.823, 9.313, 3.029], [1.026, 1.362, 0.606], [5.916, 8.82, 1.128], [7.834, 0.823, 3.224], [4.831, 7.31, 6.405], [2.208, 9.175, 10.128], [3.794, 0.542, 6.399], [7.487, 2.217, 9.299], [3.826, 4.708, 8.683], [0.442, 3.606, 5.07], [9.229, 9.614, 7.781], [8.187, 2.879, 1.418], [8.964, 4.697, 6.558], [5.615, 4.496, 2.989], [1.781, 1.269, 4.805], [4.414, 7.104, 2.661], [4.757, 4.806, 6.299], [0.532, 3.943, 0.955], [1.772, 7.747, 1.929], [2.367, 2.846, 2.383], [6.032, 10.025, 9.109], [9.62, 1.291, 5.773], [6.705, 5.866, 5.044], [8.254, 9.424, 5.31], [2.813, 1.142, 8.925], [3.406, 0.737, 1.303], [2.441, 7.554, 4.507], [5.185, 2.019, 8.196], [6.367, 8.894, 3.635], [8.882, 8.376, 3.021], [9.621, 5.971, 4.202], [6.428, 4.365, 0.311], [10.035, 8.551, 10.124], [4.889, 2.644, 1.524], [7.601, 8.061, 9.36]], "Si": [[9.095, 8.332, 8.796], [6.538, 1.185, 8.461], [9.354, 4.535, 4.988], [7.789, 3.522, 10.211], [5.84, 6.015, 6.399], [0.911, 2.559, 1.724], [3.705, 1.931, 2.357], [0.375, 2.02, 4.701], [5.229, 8.55, 2.556], [7.867, 9.481, 3.74], [8.542, 5.54, 7.891], [3.247, 1.678, 5.328], [5.271, 4.194, 1.446], [2.986, 7.887, 3.021], [3.38, 4.48, 7.103], [6.06, 8.499, 9.764], [6.948, 5.012, 3.697], [9.011, 6.747, 2.868], [3.723, 1.589, 7.688], [4.323, 5.868, 9.688], [2.345, 0.527, 0.105], [8.45, 2.346, 2.933], [1.13, 6.669, 8.003], [1.25, 7.949, 0.368], [10.239, 5.312, 0.27], [8.641, 0.201, 6.5]], "Ti": [[2.98, 7.36, 6.247]]}}, "run_times": ["a learned potential's quench at 7 K/ps in LAMMPS, 4 melts to a run, 4 runs (402 atoms): 3,594 to 3,697 s each on 4 vCPUs (AMD EPYC).", "a learned potential's quench of 6 small cells in LAMMPS (80 atoms): 150 s on 4 vCPUs (AMD EPYC).", "r²SCAN relaxation, 6 runs (77 to 80 atoms): 15 to 54 s each on 16 vCPUs (AMD EPYC).", "r²SCAN single point, 6 runs (77 to 80 atoms): 5 to 8 s each on 16 vCPUs (AMD EPYC, Intel Xeon).", "HSE06 single point, 6 runs (77 to 80 atoms): 12 to 18 s each on 16 vCPUs (AMD EPYC)."]}